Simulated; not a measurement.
{"formula": "Ba2AgGe2Si", "space_group": "Fmmm", "property": "plasma frequency and Fermi velocity", "method": {"name": "r²SCAN", "program": "The DFT code and BoltzTraP2 26.3.1", "known_error": "In our tests on 28 metals, its plasma frequencies missed the measured ones by 13% in the median and were mostly too high, most of all in the magnets Fe and FeSn, at 1.7 and 2.6 times the measured."}, "notes": ["BoltzTraP2 interpolated the bands from 760 irreducible k-points. The sums over the Fermi surface are at 300 K, without spin–orbit coupling. The plasma frequency is Drude's, unscreened. All electrons are taken to have one mean free path λ, which isn't calculated. Correlations that make electrons heavier are left out."], "caution": "Some of these results are doubtful; see the notes after them.", "structure": {"cell": {"a": 8.792, "b": 9.928, "c": 15.184}, "sites": [["Ba", "8f", 0.25, 0.25, 0.25], ["Ba", "8h", 0, 0.2483, 0], ["Ag", "8i", 0, 0, 0.3284], ["Ge", "16n", 0.2574, 0, 0.4175], ["Si", "8i", 0, 0, 0.1608]], "relaxed_in": "r²SCAN", "starting_structure": "a guess, made by putting other elements into a known structure and scaling its cell"}, "values": {"plasma_frequency_eV": 0.95, "rms_fermi_velocity_1e5_m_per_s": 2.52, "resistivity_times_mean_free_path_1e-16_ohm_m2": 157, "lowest_plasma_frequency_eV": 0.79, "highest_plasma_frequency_eV": 1.17, "resistivity_times_mean_free_path_along_best_axis_1e-16_ohm_m2": 110, "resistivity_times_mean_free_path_along_worst_axis_1e-16_ohm_m2": 236}, "ground_state": {"method": "r²SCAN", "program": "dft", "energy_above_hull_meV_per_atom": 5, "magnetic_order": "none"}, "notes_on_the_results": {"notes": ["The plasma frequency is 1.17 eV along a, 0.83 along c and 0.79 along b, with a root mean square of 0.95. On their own k-mesh, these sums have 0.15 states per eV and atom at the Fermi level.", "The resistivity times λ is 110 × 10⁻¹⁶ Ω m² along a, 172 along c and 236 along b, with a harmonic mean of 157.", "In this method it has few carriers, whose number rests on a slight overlap of the bands, so these figures are only rough."]}, "run_times": {"this_property": ["r²SCAN single point with band energies, 7 runs (12 atoms, 147 k-points): from 15 s (bands at 50 k-points) to 46 s (bands at 320 k-points) on 16 vCPUs (AMD EPYC), summing to 3.9 min.", "BoltzTraP2, band interpolation and Boltzmann transport, 4 runs (12 atoms, 6 bands): from 2 s (129 irreducible k-points) to 5 s (760 irreducible k-points) on 4 vCPUs (AMD EPYC), summing to 13 s.", "Together these used 62 vCPU-minutes."]}}